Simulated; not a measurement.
{"formula": "FrGdTe4", "space_group": "P4/nbm", "property": "band gap", "method": {"name": "HSE06, without phonons or spin–orbit coupling", "program": "dft", "known_error": "In our tests on 27 semiconductors to which it gave under 1 eV, HSE06 missed the measured gap by 0.2 eV on average."}, "notes": ["Whether the gap is direct is judged in the zone of the magnetic cell, which is twice as large as the crystal's primitive cell and folds its bands.", "HSE06 with spin–orbit coupling isn't set up here for magnets.", "Spin–orbit coupling, which is left out, may change this gap.", "The remaining notes are on the crystal's structure and ground state.", "Nearly all the compounds of Fr from which the hull is built are copies of like elements' compounds, so a missing competing phase is likelier than usual.", "r²SCAN+rVV10 can choose the wrong magnetic order, or give one to a crystal that really has none."], "structure": {"origin_choice": 2, "cell": {"a": 6.884, "c": 9.603}, "sites": [["Fr", "2a", 0.25, 0.25, 0], ["Gd", "2b", 0.25, 0.25, 0.5], ["Te", "8m", 0.1062, 0.8938, 0.3087]], "relaxed_in": "r²SCAN+rVV10", "starting_structure": "a guess, made by putting other elements into another crystal's structure, with its cell estimated from like compounds, by learned potentials and a fit to DFT's volumes"}, "values": {"band_gap_eV": 0.78, "gap_type": "indirect", "least_direct_gap_eV": 0.9, "band_gap_with_spin_orbit_eV": null}, "ground_state": {"method": "r²SCAN+rVV10", "program": "dft", "energy_above_hull_meV_per_atom": 0, "band_gap_eV": 0.48, "band_gap_with_spin_orbit_eV": 0.43, "magnetic_order": "antiferromagnetic"}, "run_times": {"this_property": ["HSE06 single point with band energies, 2 runs (24 atoms, 4 k-points, bands at 2 k-points, spin-polarised): 42 to 49 s each on 32 vCPUs (Intel Xeon).", "PBEsol+U single point, 2 runs (24 atoms, 4 k-points, spin-polarised): 48 s to 2.3 min each on 4 vCPUs (Intel Xeon).", "PBEsol+U search for the lowest filling of the orbitals (24 atoms, 4 k-points, spin-polarised, light settings): 4.5 min on 4 vCPUs (Intel Xeon).", "Together these used 79 vCPU-minutes."]}}